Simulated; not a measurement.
{"property": "segregation of a dopant, solute or vacancy to a planar fault", "host": "ZnO", "host_structure": "wurtzite", "fault": "inversion domain boundary of the type IDB* on (1 0 -1 0)", "guest": "Al on a site of Zn, at a charge of +1", "series": ["Guests on sites of Zn at the inversion domain boundary of the type IDB* on (1 0 -1 0) in wurtzite ZnO"], "definition": "A segregation energy is that of the cell with the guest at a site, less that with it at the reference, 7.5 Å from the fault's middle. A negative one means that the fault binds the guest. The two elements change places across the boundary, and one side is shifted by c/2, so that as built no like atoms bond. The cell has a uniform background of opposite charge, and no free carriers. The record is for this charge alone, which needn't be the stable one.", "method": "r²SCAN, with plane waves and PAW, in a fixed periodic cell of 288 sites, in which the faults lie 17 Å apart and the guest 9.7 Å from its images. The learned potential PET-MAD, which knows no charge, relaxed 24 starts, with the guest or its neighbours pushed off each site. r²SCAN relaxed every atom, from each ideal site, shaken and without symmetry. The plane waves faded out smoothly about a cutoff of 540 eV, with Gaussian smearing of 0.01 eV, and energies are taken to zero width. The k-mesh was 2×2×1, shifted off Γ. The DFT code's search for lower electronic states ran on each final structure, and included magnetic ones. HSE06 and PBEsol repeated the main sites as single points on r²SCAN's structures, at 510 and 510 eV. The structures were scaled by 0.999 for PBEsol, which brings the pure host to that functional's own volume. There is no spin–orbit coupling, and no vibration or temperature. Neighbours are listed out to 2.40 Å, or to 1.22 times the nearest one's distance if that is more.", "known_errors": "No segregation energy has been checked against a measurement. Wider or longer cells moved ten guests' energies by 0.003 eV (3%) on average, and at most by 0.019. A search with about three times the starts, and harder shakes, changed one of 32 cases drawn at random by over 0.01 eV: an interstitial H, by 0.08. None of those guests had a lone pair.", "segregation_energy_on_the_site_nearest_the_fault's_middle_eV": {"r2SCAN": 0.036, "HSE06": 0.031, "PBEsol": 0.033}, "agreement": "The methods agree on the sign. They span 0.005, or 15% of their mean size.", "lowest_site_near_the_fault": {"height_ang": -1.89, "segregation_energy_eV": {"r2SCAN": -0.116, "HSE06": -0.117, "PBEsol": -0.109}}, "sites": [{"height_ang": -0.99, "segregation_energy_eV": {"r2SCAN": 0.036, "HSE06": 0.031, "PBEsol": 0.033}, "r2SCAN": {"without_the_guest": {"neighbours_ang": "2 O at 1.951, 1 O at 1.969, 1 O at 2.029", "bader_charge_e": 1.29}, "neighbours_ang": "3 O at 1.785, 1 O at 1.803", "move_off_the_site_ang": 0.07, "bader_charge_e": 2.56, "gap_on_a_mesh_that_misses_the_band_edges_eV": 1.73}}, {"height_ang": -1.89, "segregation_energy_eV": {"r2SCAN": -0.116, "HSE06": -0.117, "PBEsol": -0.109}, "r2SCAN": {"without_the_guest": {"neighbours_ang": "2 O at 1.952, 2 O at 1.980", "bader_charge_e": 1.3}, "neighbours_ang": "2 O at 1.781, 2 O at 1.794", "move_off_the_site_ang": 0.01, "bader_charge_e": 2.56, "gap_on_a_mesh_that_misses_the_band_edges_eV": 1.72}}, {"height_ang": -3.77, "segregation_energy_eV": {"r2SCAN": 0.021}, "r2SCAN": {"without_the_guest": {"neighbours_ang": "2 O at 1.969, 2 O at 1.976", "bader_charge_e": 1.29}, "neighbours_ang": "4 O at 1.791", "move_off_the_site_ang": 0.02, "bader_charge_e": 2.56, "gap_on_a_mesh_that_misses_the_band_edges_eV": 1.73}}, {"height_ang": -4.7, "segregation_energy_eV": {"r2SCAN": -0.008}, "r2SCAN": {"without_the_guest": {"neighbours_ang": "3 O at 1.970, 1 O at 1.979", "bader_charge_e": 1.29}, "neighbours_ang": "3 O at 1.790, 1 O at 1.795", "move_off_the_site_ang": 0.01, "bader_charge_e": 2.56, "gap_on_a_mesh_that_misses_the_band_edges_eV": 1.74}}, {"height_ang": -6.57, "segregation_energy_eV": {"r2SCAN": 0.004}, "r2SCAN": {"without_the_guest": {"neighbours_ang": "3 O at 1.970, 1 O at 1.978", "bader_charge_e": 1.29}, "neighbours_ang": "3 O at 1.791, 1 O at 1.794", "move_off_the_site_ang": 0.03, "bader_charge_e": 2.56, "gap_on_a_mesh_that_misses_the_band_edges_eV": 1.75}}, {"height_ang": -7.5, "role": "the reference", "stands_at_eV": 0.0, "r2SCAN": {"without_the_guest": {"neighbours_ang": "3 O at 1.970, 1 O at 1.979", "bader_charge_e": 1.29}, "neighbours_ang": "3 O at 1.791, 1 O at 1.794", "move_off_the_site_ang": 0.02, "bader_charge_e": 2.56, "gap_on_a_mesh_that_misses_the_band_edges_eV": 1.76}}], "clean_fault_r2SCAN": {"energy_mJ_per_m2": 167, "expansion_along_the_normal_ang": 0.059, "volume_for_each_site_ang3": 11.85}, "perfect_crystal_r2SCAN": {"space_group": "P6_3mc (186)", "unstrained_cell_to_which_the_indices_refer": {"a_ang": 3.236, "b_ang": 3.236, "c_ang": 5.212, "alpha": 90.0, "beta": 90.0, "gamma": 120.0}, "bulk_modulus_at_fixed_shape_and_sites_GPa": 150, "unstrained_gap_eV": 1.26}, "structures_r2SCAN": {"about": "The atoms are those nearest the guest, in Å from it, with z along the fault's normal.", "cell_ang": [[9.707, 0.0, 0.0], [0.0, 10.423, 0.0], [0.0, 0.0, 33.743]], "at_a_height_of_-0.99_ang": ["Al 0.000 0.000 0.000", "O -1.470 0.593 -0.821", "O 0.000 0.173 1.776", "O 1.470 0.593 -0.821", "O 0.000 -1.803 -0.045", "Zn 0.000 -1.933 1.979", "Zn -1.637 -2.586 -0.923", "Zn 1.637 -2.586 -0.923", "Zn -1.607 2.636 -0.886", "Zn 1.607 2.636 -0.887", "Zn -1.606 0.010 -2.798", "Zn 1.606 0.010 -2.798", "O 0.000 3.228 0.033", "Zn 3.239 0.066 -0.015", "Zn -3.239 0.066 -0.015", "Zn -1.619 0.732 2.852", "Zn 1.619 0.732 2.853"], "at_the_reference": ["Al 0.000 0.000 0.000", "O 0.000 0.577 -1.693", "O 1.473 0.574 0.843", "O -1.473 0.574 0.843", "O 0.000 -1.794 0.000", "Zn 1.625 -2.599 0.933", "Zn -1.625 -2.599 0.933", "Zn 0.000 -2.599 -1.881", "Zn 1.615 2.613 0.931", "Zn -1.614 2.614 0.931", "Zn 0.000 2.615 -1.873", "O 0.000 3.224 -0.003", "Zn 1.630 0.006 -2.794", "Zn -1.630 0.006 -2.794", "Zn -1.606 0.007 2.814", "Zn 1.606 0.007 2.814", "Zn 3.244 0.003 -0.004", "Zn -3.244 0.003 -0.004"]}, "run_times": ["r²SCAN relaxation of the perfect crystal, in the DFT code (4 atoms): 13 s on 8 vCPUs (AMD EPYC).", "a search of a boundary's structures on the learned potential PET-MAD (48 atoms): 48 s on 16 vCPUs (Intel Xeon).", "r²SCAN relaxation of a fault, with single points of it and of the perfect crystal, in the DFT code (48 atoms): 242 s on 16 vCPUs (AMD EPYC).", "a search of a guest's sites and forms on the learned potential PET-MAD (288 atoms): 155 s on 16 vCPUs (AMD EPYC).", "r²SCAN runs of the wide cell without a guest, in the DFT code, 2 runs (288 atoms): 25 to 182 s each on 16 vCPUs (AMD EPYC).", "r²SCAN relaxation and single point of a guest at one site, in the DFT code, 6 runs (288 atoms): 832 to 1,135 s each on 16 vCPUs (AMD EPYC).", "HSE06 single points on r²SCAN's structures, in the DFT code (288 atoms): 105 s on one H200.", "PBEsol search for the perfect crystal's volume, in the DFT code (4 atoms): 4 s on 8 vCPUs (AMD EPYC).", "PBEsol single points on r²SCAN's structures, in the DFT code, 3 runs (288 atoms): 374 to 506 s each on 16 vCPUs (AMD EPYC, Intel Xeon)."]}